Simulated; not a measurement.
{"formula": "Ca3Ac2Sb3O14", "space_group": "C2/m", "property": "Bader charges", "method": {"name": "r²SCAN, with Bader's analysis of the density", "program": "our DFT code", "known_error": "In our tests on over 100 crystals, our DFT code's and VASP's mean charges of an element differed by 0.01 e in the median, and by about 0.3 e at most, in perchlorates, where our DFT code's match a calculation with all the electrons."}, "notes": ["Sites are numbered by element in the order of the structure's list, and are given only where an element's atoms differ by 0.05 e or more.", "A Bader charge is not an oxidation state: in a salt it's usually smaller, and in an alloy it also counts how the atoms share the space.", "Our own script averages the atoms' charges, and gives any maximum of the density on a bond between two like atoms of a non-metal or metalloid to those atoms.", "Electrons between the atoms, as in an electride, count as an atom's unless the density has a maximum there.", "The values leave out spin–orbit coupling.", "The remaining notes are on the crystal's structure and ground state.", "Without a U, r²SCAN can turn an insulating oxide or halide with moments into a metal.", "r²SCAN can give a metal moments that are too large, or that the real one lacks, and can choose the wrong order."], "caution": "The crystal's structure or ground state is in some doubt; see the notes after the results.", "structure": {"cell": {"a": 13.115, "b": 7.647, "c": 7.579, "beta": 125.37}, "sites": [["Ca", "2a", 0, 0, 0], ["Ca", "2b", 0, 0.5, 0], ["Ca", "2c", 0, 0, 0.5], ["Ac", "4f", 0.25, 0.25, 0.5], ["Sb", "2d", 0, 0.5, 0.5], ["Sb", "4e", 0.25, 0.25, 0], ["O", "4i", 0.1164, 0, 0.3718], ["O", "4i", 0.195, 0, 0.9033], ["O", "4i", 0.4125, 0, 0.6388], ["O", "8j", 0.1163, 0.3025, 0.6833], ["O", "8j", 0.1333, 0.2607, 0.0794]], "relaxed_in": "r²SCAN", "starting_structure": "a guess, made by putting other elements into another crystal's structure, and relaxing or resizing it with learned potentials"}, "values": {"mean_charges_e": {"Ca": 1.62, "Ac": 2.31, "Sb": 3.07, "O": -1.33}, "charges_of_unlike_sites_e": {"O1": -1.31, "O2": -1.3, "O3": -1.37, "O4": -1.35, "O5": -1.33}, "mean_basin_volumes_Å3": {"Ca": 11.9, "Ac": 20.8, "Sb": 9.2, "O": 14.6}}, "ground_state": {"method": "r²SCAN", "program": "our DFT code", "energy_above_hull_meV_per_atom": 44, "magnetic_order": "ferromagnetic", "kind_of_order_is_decided_in_this_method": false}, "notes_on_the_results": {"notes": ["The remaining notes are on the crystal's structure and ground state.", "The magnetic order is undecided, since the lowest states are too close to rank with confidence.", "The ground state's Fermi level lies about 0.3 eV below a gap of about 2.8 eV, with 1 hole between them for every 22 atoms. A functional without exact exchange, or a high symmetry, can spread out a carrier that the real crystal traps."]}, "run_times": {"this_property": ["Our DFT code, r²SCAN single point with Bader charges (22 atoms, 384 k-points, spin-polarised): 3.5 min on 16 vCPUs (Intel Xeon)."]}}